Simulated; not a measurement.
{"formula": "La2MnRh2", "space_group": "Immm", "property": "altermagnetism and spin splitting", "method": {"name": "r²SCAN", "program": "dft", "known_error": "Its classing of a given order agreed with a second analysis for all 137 antiferromagnets in our tests, so it is as sure as the calculated order and structure."}, "notes": ["The remaining notes are on the crystal's structure and ground state.", "r²SCAN can give a metal moments that are too large, or that the real one lacks, and can choose the wrong order."], "caution": "The crystal's structure or ground state is in some doubt; see the notes after the results.", "structure": {"cell": {"a": 4.302, "b": 5.933, "c": 8.714}, "sites": [["La", "4i", 0, 0, 0.3022], ["Mn", "2b", 0, 0.5, 0.5], ["Rh", "4g", 0, 0.2492, 0]], "relaxed_in": "r²SCAN", "starting_structure": "a guess, made by putting other elements into a known structure and scaling its cell"}, "values": {"is_altermagnet": false, "largest_spin_moment_within_a_sphere_μB": 3.9}, "ground_state": {"method": "r²SCAN", "program": "dft", "energy_above_hull_meV_per_atom": 40, "magnetic_order": "antiferromagnetic"}, "notes_on_the_results": {"notes": ["In the calculated order, spins are opposed in all of the Mn–Mn pairs at 4.30 Å and in half at 5.69 Å. The real crystal's pattern can be another.", "It isn't an altermagnet, since a translation takes one spin's atoms to the other's, which makes the two spins' bands the same at every k-point. None of the orders that were searched is one.", "The remaining notes are on the crystal's structure and ground state.", "In its magnetic order, a distortion strains the crystal by up to 0.5% and shifts atoms by up to 0.02 Å, which is averaged out in the structure that is given."]}}